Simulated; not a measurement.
{"material": "Fm-3m TaC(100) on Pmn2₁ Cu₃PSe₄(010)", "family": "metals on semiconductors and insulators", "design": {"substrate": "Cu3PSe4", "film": "TaC", "fit": 1}, "method": "One abrupt interface between two stoichiometric slabs in vacuum, at 0 K, with the film strained to the substrate. Indices are on the axes of each space group's standard setting. Each crystal was relaxed beforehand in r²SCAN+rVV10 in VASP. The learned potential PET-MAD ranked its faces and endings, and with D3 chose the arrangement, and but for magnetic metals and some other magnets set the film's thinning and inner displacements and each slab's far face, which DFT holds as they are. r²SCAN+rVV10 in our DFT code (PAW, 480 eV, dipole correction) relaxed up to 6 Å on each side of the interface, and the same atoms of each slab alone, for up to three pairs of endings. The values are those of the pair with the highest work of separation less the cost of its two cuts, which is the potential's less what the bare slabs gain in DFT. Band edges are those of the unstrained bulk crystals in HSE06, plus any spin–orbit shift from r²SCAN in VASP, lined up by the atoms' potentials in each slab's middle, and followed to the interface along any field there.", "check_against_measurements": {"summary": "The barriers were compared with published measurements on 249 pairs, whatever face was measured and with a pair's two barriers related by its measured gap, and were 0.45 eV off for electrons and 0.53 for holes (root mean square), with the largest misses on wide gaps. Their differences between two substrates under one metal beat predicting none, though for electrons only narrowly without the gaps of over 5 eV, but those between two metals on one substrate didn't: they were 0.44 eV off against 0.38, though 70% of those measured at 0.2 eV or more had the right sign. The works were compared with those of 62 pairs, mostly from liquid drops on ceramics or glass and then raised by 28% (the median by which the solid metals' calculated surface energies exceed their liquids' measured surface tensions), and were 0.76 J/m² too high on average, most of all on nitrides, SiC and diamond, and their differences were worse than predicting none (1.04 against 0.54 J/m²). The dipole is unchecked. Where two metals' barriers were calculated to differ by 0.65 eV or more, the measured difference was typically a third of that, so a ranking of metals is the calculation's, and may not hold in real contacts. The 25 electron barriers that were calculated at 0.6 eV or less, with 1.5 eV or more for holes, were 0.5 eV too low on average. About a fifth of the library was added after this comparison: most of its magnets, ordered alloys and semimetals, every crystal of over 24 atoms, and those with Pr, Nd or a noble gas. Eleven electron barriers with those metals, seven of them Cr's, were then 0.77 eV off, or 0.43 without Cr on BN, which was 2.2 eV too low. Three more were stopped unfinished.", "properties": {"electron barrier": {"bar": "missed, with an error in a change of substrate of 0.63 eV, against a bar of 0.40 and 1.31 for predicting no change", "least_change_taken_as_resolved": "0.65 eV"}, "hole barrier": {"bar": "missed, with an error in a change of substrate of 0.80 eV, against a bar of 0.40 and 1.71 for predicting no change", "least_change_taken_as_resolved": "0.8 eV"}}, "failed": {"a barrier's change between two metals on one substrate": "an error of 0.44 eV, against a bar of 0.40 and 0.38 for predicting no change", "work of separation": "an error in a change of 1.04 J/m², against a bar of 0.45 and 0.54 for predicting no change"}}, "warnings": ["Nothing tests how far the two crystals would react in time, or whether this interface could be grown. Other faces, endings or oxygen contents can give very different values."], "caution": "Some of these results are doubtful; see the notes after them.", "substrate": {"formula": "Cu3PSe4", "space_group": "Pmn2_1", "lattice_lengths_A": [7.638, 6.639, 6.357], "face": "(010)", "cells_in_the_ending": 1, "outer_planes_before_relaxing": "Cu₂Se₂, CuPSe₂ at 1.2 Å", "on_the_relaxed_bare_face": "each element's outermost atom lies at a depth of 0.0 Å for Se, 0.9 Å for Cu and 1.1 Å for P", "hse06_gap_eV": 1.07, "r2scan_rvv10_gap_without_spin_orbit_coupling_eV": 0.37, "spin_orbit_coupling_included": true, "bare_ionisation_energy_eV": 5.28, "bare_electron_affinity_eV": 4.21}, "film": {"formula": "TaC", "space_group": "Fm-3m", "lattice_lengths_A": [4.455, 4.455, 4.455], "face": "(100)", "cells_in_the_ending": 1, "outer_planes_before_relaxing": "TaC, TaC at 2.2 Å", "on_the_relaxed_bare_face": "each element's outermost atom lies at a depth of 0.0 Å for C and 0.2 Å for Ta", "note": "The lattice lengths are the unstrained crystal's, and the bare levels the strained film's.", "bare_work_function_eV": 3.64}, "fit": "10 cells of TaC(100) on 2 of Cu₃PSe₄(010), with [011] along [001], in 97.1 Å² and 248 atoms; the film is strained by +0.9% and −3.0% in the plane and +0.4% along its normal", "values": {"electron_barrier_eV": 0.55, "hole_barrier_eV": 0.52, "work_of_separation_J_per_m2": 1.12, "shortest_distance_across_A": 1.96, "interface_dipole_eV": -1.12}, "standard_errors": {"electron_barrier_eV": 0.2, "hole_barrier_eV": 0.2, "interface_dipole_eV": 0.2}, "definitions": {"electron_barrier_eV": "The substrate's conduction edge less the Fermi level.", "hole_barrier_eV": "The Fermi level less the substrate's valence edge.", "work_of_separation_J_per_m2": "The energy to part the interface into two relaxed slabs, with the film still strained.", "shortest_distance_across_A": "The shortest distance between an atom of the substrate and one of the film.", "interface_dipole_eV": "How far joining raises the film's levels against the substrate's, from where a common vacuum level puts them.", "standard_errors": "Rough allowances for tied endings, a field in a slab, charge in r²SCAN's bands or a semimetal's gap on the k-mesh. They aren't statistical, and leave out the method's own error."}, "search": ["the learned potential PET-MAD, with D3's dispersion, relaxed 32 placings, and has a work of separation of 1.09 J/m² for this one", "Cu₃PSe₄ ends, before relaxing and in one cell of its face, in Cu₂Se₂, CuPSe₂ at 1.2 Å", "TaC ends, before relaxing and in one cell of its face, in TaC, TaC at 2.2 Å"], "other_endings": [], "bonding": "shortest distance across 1.96 Å (C–Cu, the film's atom first); contacts within 1.17 times their covalent radii and 0.7 Å of both atoms' shortest: C–Cu 2.1 per nm² at 1.96 Å, Ta–Se 5.1 per nm² at 2.73–2.83 Å", "structure": {"cell_A": [[6.357, 0.0, 0.0], [0.0, 15.276, 0.0], [0.0, 0.0, 51.84]], "symbols": "Se Se Cu Cu Se P Cu Se Se Cu P Se Cu Cu Se Se Se Se Cu Cu Se P Cu Se Se Cu P Se Cu Cu Se Se Se Se Cu Cu Se P Cu Se Se Cu P Se Cu Cu Se Se Se Se Cu Cu Se P Cu Se Se Cu P Se Cu Cu Se Se Se Se Cu Cu Se P Cu Se Se Cu P Se Cu Cu Se Se Se Se Cu Cu Se P Cu Se Se Cu P Se Cu Cu Se Se Se Se Cu Cu Se P Cu Se Se Cu P Se Cu Cu Se Se Se Se Cu Cu Se P Cu Se Se Cu P Se Cu Cu Se Se Ta C Ta C Ta C Ta C Ta C Ta C Ta C Ta C Ta C Ta C Ta C Ta C Ta C Ta C Ta C Ta C Ta C Ta C Ta C Ta C Ta C Ta C Ta C Ta C Ta C Ta C Ta C Ta C Ta C Ta C Ta C Ta C Ta C Ta C Ta C Ta C Ta C Ta C Ta C Ta C Ta C Ta C Ta C Ta C Ta C Ta C Ta C Ta C Ta C Ta C Ta C Ta C Ta C Ta C Ta C Ta C Ta C Ta C Ta C Ta C", "substrate_atoms": 128, "positions_from_the_learned_potential_A": [[5.7, 2.01, 6.78], [5.69, 5.64, 6.79], [3.59, 1.85, 7.71], [3.58, 5.79, 7.71], [2.31, 3.82, 7.68], [0.05, 3.83, 7.92], [6.12, 0.01, 8.07], [2.3, 15.28, 8.27], [5.61, 3.82, 10.05], [3.2, 3.82, 9.93], [3.19, 0.0, 10.33], [5.46, 15.28, 10.37], [0.09, 1.96, 11.26], [0.09, 5.67, 11.27], [2.46, 1.86, 11.36], [2.46, 5.78, 11.36], [5.63, 1.96, 13.51], [5.63, 5.68, 13.51], [3.27, 1.87, 13.61], [3.27, 5.76, 13.61], [2.29, 3.82, 14.56], [0.02, 3.82, 14.6], [0.0, 0.0, 14.74], [2.4, 0.0, 14.8], [5.58, 3.82, 16.71], [3.18, 3.82, 16.77], [3.2, 0.0, 16.9], [5.47, 0.0, 16.95], [0.09, 1.94, 17.89], [0.09, 5.69, 17.89], [2.46, 1.86, 17.99], [2.46, 5.78, 17.99], [5.63, 1.96, 20.15], [5.63, 5.68, 20.15], [3.27, 1.87, 20.25], [3.27, 5.76, 20.25], [2.29, 3.82, 21.2], [0.02, 3.82, 21.24], [0.0, 0.0, 21.38], [2.4, 0.0, 21.43], [5.58, 3.82, 23.35], [3.18, 3.82, 23.41], [3.2, 0.0, 23.54], [5.47, 0.0, 23.59], [0.09, 1.94, 24.53], [0.09, 5.69, 24.53], [2.46, 1.86, 24.63], [2.46, 5.78, 24.63], [5.71, 1.96, 26.81], [5.71, 5.66, 26.8], [3.34, 1.93, 26.89], [3.33, 5.7, 26.88], [2.37, 3.81, 27.95], [0.01, 3.81, 28.04], [6.3, 15.27, 28.18], [2.36, 0.01, 28.01], [5.62, 3.83, 31.06], [3.11, 3.98, 30.17], [3.1, 15.13, 30.11], [5.29, 0.27, 30.39], [3.99, 2.43, 31.92], [4.13, 5.39, 31.93], [1.97, 1.46, 31.18], [1.98, 6.17, 31.17], [5.7, 9.65, 6.78], [5.69, 13.28, 6.79], [3.59, 9.48, 7.71], [3.58, 13.42, 7.71], [2.31, 11.45, 7.68], [0.05, 11.46, 7.92], [6.12, 7.65, 8.07], [2.3, 7.64, 8.27], [5.61, 11.46, 10.05], [3.2, 11.46, 9.93], [3.19, 7.64, 10.33], [5.46, 7.64, 10.37], [0.09, 9.6, 11.26], [0.09, 13.31, 11.27], [2.46, 9.49, 11.36], [2.46, 13.42, 11.36], [5.63, 9.6, 13.51], [5.63, 13.31, 13.51], [3.27, 9.51, 13.61], [3.27, 13.4, 13.61], [2.29, 11.46, 14.56], [0.02, 11.46, 14.6], [0.0, 7.64, 14.74], [2.4, 7.64, 14.8], [5.58, 11.46, 16.71], [3.18, 11.46, 16.77], [3.2, 7.64, 16.9], [5.47, 7.64, 16.95], [0.09, 9.58, 17.89], [0.09, 13.33, 17.89], [2.46, 9.49, 17.99], [2.46, 13.42, 17.99], [5.63, 9.6, 20.15], [5.63, 13.31, 20.15], [3.27, 9.51, 20.25], [3.27, 13.4, 20.25], [2.29, 11.46, 21.2], [0.02, 11.46, 21.24], [0.0, 7.64, 21.38], [2.4, 7.64, 21.43], [5.58, 11.46, 23.35], [3.18, 11.46, 23.41], [3.2, 7.64, 23.54], [5.47, 7.64, 23.59], [0.09, 9.58, 24.53], [0.09, 13.33, 24.53], [2.46, 9.49, 24.63], [2.46, 13.42, 24.63], [5.61, 9.56, 26.81], [5.61, 13.35, 26.81], [3.27, 9.47, 26.86], [3.26, 13.45, 26.86], [2.22, 11.45, 27.6], [6.33, 11.45, 27.8], [6.3, 7.61, 28.15], [2.35, 7.63, 28.0], [5.48, 11.46, 29.93], [3.15, 11.46, 29.75], [3.08, 7.79, 30.09], [5.29, 7.39, 30.37], [6.35, 9.41, 30.62], [0.01, 13.53, 30.55], [2.27, 9.7, 31.06], [2.27, 13.21, 31.06], [3.97, 14.53, 44.83], [2.38, 13.0, 45.06], [2.38, 0.78, 42.68], [3.97, 14.52, 42.76], [3.97, 14.52, 40.51], [5.56, 0.77, 40.51], [2.38, 0.77, 38.25], [3.97, 14.52, 38.29], [3.92, 14.52, 36.07], [2.38, 0.79, 36.02], [2.35, 0.79, 33.87], [3.98, 14.54, 33.73], [3.97, 11.47, 44.83], [2.38, 9.94, 45.06], [2.38, 13.0, 42.68], [3.97, 11.47, 42.76], [3.97, 11.47, 40.51], [5.56, 12.99, 40.51], [2.38, 12.99, 38.24], [3.97, 11.47, 38.28], [3.93, 11.47, 36.05], [2.38, 12.99, 35.98], [2.4, 13.01, 33.82], [3.99, 11.47, 33.68], [3.97, 8.42, 44.83], [2.38, 6.89, 45.06], [2.38, 9.94, 42.68], [3.97, 8.41, 42.76], [3.97, 8.41, 40.51], [5.56, 9.94, 40.51], [2.38, 9.95, 38.24], [3.97, 8.42, 38.3], [3.93, 8.43, 36.07], [2.38, 9.95, 35.99], [2.4, 9.93, 33.82], [3.98, 8.4, 33.74], [3.97, 5.36, 44.83], [2.38, 3.83, 45.06], [2.38, 6.89, 42.68], [3.97, 5.36, 42.76], [3.97, 5.36, 40.51], [5.56, 6.88, 40.51], [2.38, 6.9, 38.25], [3.97, 5.36, 38.31], [4.0, 5.36, 36.11], [2.38, 6.87, 36.02], [2.35, 6.89, 33.88], [3.96, 5.36, 33.86], [3.97, 2.31, 44.83], [2.38, 0.78, 45.06], [2.38, 3.83, 42.68], [3.97, 2.3, 42.76], [3.97, 2.3, 40.51], [5.56, 3.83, 40.51], [2.37, 3.83, 38.28], [3.97, 2.3, 38.31], [4.0, 2.31, 36.11], [2.38, 3.83, 36.08], [2.32, 3.84, 34.03], [3.96, 2.31, 33.86], [0.79, 14.53, 44.83], [5.56, 13.0, 45.06], [5.56, 0.78, 42.68], [0.79, 14.52, 42.76], [0.79, 14.52, 40.51], [2.38, 0.77, 40.51], [5.56, 0.77, 38.26], [0.79, 14.52, 38.3], [0.83, 14.51, 36.08], [5.55, 0.75, 36.04], [5.57, 0.74, 33.97], [0.78, 14.53, 33.75], [0.79, 11.47, 44.83], [5.56, 9.94, 45.06], [5.56, 13.0, 42.68], [0.79, 11.47, 42.76], [0.79, 11.47, 40.51], [2.38, 12.99, 40.51], [5.56, 13.0, 38.24], [0.79, 11.47, 38.28], [0.84, 11.47, 36.05], [5.56, 12.99, 36.0], [5.56, 12.99, 33.93], [0.79, 11.47, 33.69], [0.79, 8.42, 44.83], [5.56, 6.89, 45.06], [5.56, 9.94, 42.68], [0.79, 8.41, 42.76], [0.79, 8.41, 40.51], [2.38, 9.94, 40.51], [5.56, 9.94, 38.24], [0.79, 8.42, 38.3], [0.83, 8.43, 36.09], [5.56, 9.95, 36.0], [5.56, 9.96, 33.93], [0.78, 8.41, 33.75], [0.79, 5.36, 44.83], [5.56, 3.83, 45.06], [5.56, 6.89, 42.68], [0.79, 5.36, 42.76], [0.79, 5.36, 40.51], [2.38, 6.88, 40.51], [5.56, 6.89, 38.26], [0.79, 5.36, 38.31], [0.76, 5.36, 36.11], [5.56, 6.92, 36.05], [5.57, 6.94, 33.98], [0.78, 5.35, 33.81], [0.79, 2.31, 44.83], [5.56, 0.78, 45.06], [5.56, 3.83, 42.68], [0.79, 2.3, 42.76], [0.79, 2.3, 40.51], [2.38, 3.83, 40.51], [5.56, 3.83, 38.28], [0.79, 2.3, 38.31], [0.76, 2.3, 36.11], [5.55, 3.83, 36.02], [5.6, 3.84, 33.76], [0.77, 2.31, 33.8]], "relaxed_positions_A": [[5.7, 2.01, 6.78], [5.69, 5.64, 6.79], [3.59, 1.85, 7.71], [3.58, 5.79, 7.71], [2.31, 3.82, 7.68], [0.05, 3.83, 7.92], [6.12, 0.01, 8.07], [2.3, 15.28, 8.27], [5.61, 3.82, 10.05], [3.2, 3.82, 9.93], [3.19, 0.0, 10.33], [5.46, 15.28, 10.37], [0.09, 1.96, 11.26], [0.09, 5.67, 11.27], [2.46, 1.86, 11.36], [2.46, 5.78, 11.36], [5.63, 1.96, 13.51], [5.63, 5.68, 13.51], [3.27, 1.87, 13.61], [3.27, 5.76, 13.61], [2.29, 3.82, 14.56], [0.02, 3.82, 14.6], [0.0, 0.0, 14.74], [2.4, 0.0, 14.8], [5.58, 3.82, 16.71], [3.18, 3.82, 16.77], [3.2, 0.0, 16.9], [5.47, 0.0, 16.95], [0.09, 1.94, 17.89], [0.09, 5.69, 17.89], [2.46, 1.86, 17.99], [2.46, 5.78, 17.99], [5.63, 1.96, 20.15], [5.63, 5.68, 20.15], [3.27, 1.87, 20.25], [3.27, 5.76, 20.25], [2.29, 3.82, 21.2], [0.02, 3.82, 21.24], [0.0, 0.0, 21.38], [2.4, 0.0, 21.43], [5.58, 3.82, 23.35], [3.18, 3.82, 23.41], [3.2, 0.0, 23.54], [5.47, 0.0, 23.59], [0.09, 1.94, 24.53], [0.09, 5.69, 24.53], [2.46, 1.86, 24.63], [2.46, 5.78, 24.63], [5.73, 1.98, 26.82], [5.73, 5.66, 26.82], [3.35, 1.9, 26.87], [3.35, 5.74, 26.87], [2.37, 3.82, 27.87], [0.01, 3.82, 28.08], [6.3, 15.3, 28.18], [2.36, 0.01, 28.03], [5.61, 3.83, 31.1], [3.47, 3.84, 29.92], [3.07, 15.1, 30.14], [5.29, 0.25, 30.41], [3.9, 2.47, 31.96], [3.9, 5.19, 31.96], [1.93, 1.41, 31.21], [1.93, 6.24, 31.21], [5.7, 9.65, 6.78], [5.69, 13.28, 6.79], [3.59, 9.48, 7.71], [3.58, 13.42, 7.71], [2.31, 11.45, 7.68], [0.05, 11.46, 7.92], [6.12, 7.65, 8.07], [2.3, 7.64, 8.27], [5.61, 11.46, 10.05], [3.2, 11.46, 9.93], [3.19, 7.64, 10.33], [5.46, 7.64, 10.37], [0.09, 9.6, 11.26], [0.09, 13.31, 11.27], [2.46, 9.49, 11.36], [2.46, 13.42, 11.36], [5.63, 9.6, 13.51], [5.63, 13.31, 13.51], [3.27, 9.51, 13.61], [3.27, 13.4, 13.61], [2.29, 11.46, 14.56], [0.02, 11.46, 14.6], [0.0, 7.64, 14.74], [2.4, 7.64, 14.8], [5.58, 11.46, 16.71], [3.18, 11.46, 16.77], [3.2, 7.64, 16.9], [5.47, 7.64, 16.95], [0.09, 9.58, 17.89], [0.09, 13.33, 17.89], [2.46, 9.49, 17.99], [2.46, 13.42, 17.99], [5.63, 9.6, 20.15], [5.63, 13.31, 20.15], [3.27, 9.51, 20.25], [3.27, 13.4, 20.25], [2.29, 11.46, 21.2], [0.02, 11.46, 21.24], [0.0, 7.64, 21.38], [2.4, 7.64, 21.43], [5.58, 11.46, 23.35], [3.18, 11.46, 23.41], [3.2, 7.64, 23.54], [5.47, 7.64, 23.59], [0.09, 9.58, 24.53], [0.09, 13.33, 24.53], [2.46, 9.49, 24.63], [2.46, 13.42, 24.63], [5.62, 9.55, 26.81], [5.62, 13.37, 26.81], [3.27, 9.45, 26.87], [3.27, 13.47, 26.87], [2.22, 11.46, 27.58], [6.32, 11.46, 27.81], [6.3, 7.62, 28.18], [2.36, 7.63, 28.03], [5.46, 11.46, 29.96], [3.15, 11.46, 29.71], [3.07, 7.83, 30.14], [5.29, 7.4, 30.41], [6.37, 9.4, 30.55], [0.02, 13.52, 30.54], [2.26, 9.75, 31.07], [2.26, 13.18, 31.07], [3.93, 14.53, 44.87], [2.34, 13.0, 45.11], [2.34, 0.77, 42.73], [3.93, 14.52, 42.81], [3.92, 14.52, 40.55], [5.51, 0.77, 40.55], [2.33, 0.76, 38.28], [3.93, 14.52, 38.34], [3.88, 14.51, 36.11], [2.33, 0.78, 36.08], [2.31, 0.76, 33.93], [3.93, 14.53, 33.8], [3.93, 11.47, 44.87], [2.34, 9.94, 45.11], [2.34, 12.99, 42.73], [3.93, 11.47, 42.81], [3.92, 11.46, 40.55], [5.51, 12.99, 40.55], [2.33, 12.99, 38.28], [3.93, 11.46, 38.33], [3.87, 11.46, 36.11], [2.34, 13.0, 36.06], [2.35, 13.0, 33.89], [3.94, 11.46, 33.77], [3.93, 8.41, 44.87], [2.34, 6.89, 45.11], [2.34, 9.94, 42.73], [3.93, 8.41, 42.81], [3.92, 8.41, 40.55], [5.51, 9.94, 40.55], [2.33, 9.94, 38.28], [3.93, 8.41, 38.34], [3.88, 8.42, 36.11], [2.34, 9.93, 36.06], [2.35, 9.93, 33.89], [3.93, 8.4, 33.8], [3.93, 5.36, 44.87], [2.34, 3.83, 45.11], [2.34, 6.88, 42.73], [3.93, 5.36, 42.81], [3.92, 5.35, 40.55], [5.51, 6.88, 40.55], [2.33, 6.89, 38.28], [3.92, 5.36, 38.35], [3.95, 5.34, 36.12], [2.33, 6.87, 36.08], [2.31, 6.89, 33.93], [3.92, 5.36, 33.91], [3.93, 2.3, 44.87], [2.34, 0.78, 45.11], [2.34, 3.83, 42.73], [3.93, 2.3, 42.81], [3.92, 2.3, 40.55], [5.51, 3.83, 40.55], [2.33, 3.83, 38.28], [3.92, 2.3, 38.35], [3.94, 2.31, 36.12], [2.33, 3.83, 36.08], [2.29, 3.83, 34.02], [3.92, 2.29, 33.91], [0.75, 14.53, 44.87], [5.52, 13.0, 45.11], [5.51, 0.77, 42.73], [0.75, 14.52, 42.81], [0.75, 14.52, 40.55], [2.34, 0.77, 40.55], [5.51, 0.78, 38.28], [0.74, 14.52, 38.34], [0.78, 14.51, 36.12], [5.51, 0.75, 36.07], [5.52, 0.74, 33.99], [0.74, 14.52, 33.82], [0.75, 11.47, 44.87], [5.52, 9.94, 45.11], [5.51, 12.99, 42.73], [0.75, 11.47, 42.81], [0.75, 11.46, 40.55], [2.34, 12.99, 40.55], [5.52, 13.0, 38.26], [0.74, 11.46, 38.33], [0.81, 11.46, 36.1], [5.51, 12.98, 36.05], [5.52, 12.98, 33.98], [0.74, 11.46, 33.77], [0.75, 8.41, 44.87], [5.52, 6.89, 45.11], [5.51, 9.94, 42.73], [0.75, 8.41, 42.81], [0.75, 8.41, 40.55], [2.34, 9.94, 40.55], [5.51, 9.93, 38.26], [0.74, 8.41, 38.34], [0.78, 8.42, 36.12], [5.51, 9.95, 36.05], [5.52, 9.94, 33.98], [0.74, 8.4, 33.82], [0.75, 5.36, 44.87], [5.52, 3.83, 45.11], [5.51, 6.88, 42.73], [0.75, 5.36, 42.81], [0.75, 5.35, 40.55], [2.34, 6.88, 40.55], [5.51, 6.87, 38.28], [0.75, 5.36, 38.35], [0.72, 5.35, 36.13], [5.51, 6.91, 36.07], [5.52, 6.92, 33.99], [0.74, 5.35, 33.86], [0.75, 2.3, 44.87], [5.52, 0.78, 45.11], [5.51, 3.83, 42.73], [0.75, 2.3, 42.81], [0.75, 2.3, 40.55], [2.34, 3.83, 40.55], [5.51, 3.83, 38.31], [0.75, 2.3, 38.35], [0.72, 2.3, 36.13], [5.52, 3.83, 36.07], [5.54, 3.83, 33.83], [0.73, 2.3, 33.86]], "largest_force_eV_per_A": 0.018}, "notes_on_the_results": {"known_limit": "Against measurements of liquid metals on crystals with a gap, this method's works of separation did worse than predicting no change. They are those of ideal, clean faces, and can be many times the measured ones, above all on diamond, SiC and nitrides. ", "warnings": ["The Fermi level has reached r²SCAN's own valence band, whose carriers hold it back, so the barriers are less sure. The edges are read just behind the relaxed atoms.", "The joined cell has rearranged, moving an atom of Cu in Cu₃PSe₄ by 2.7 Å, and another search could end elsewhere."]}, "run_times": ["structure search with the learned potential PET-MAD and D3 (248 atoms): 520 s on 16 vCPUs (AMD EPYC).", "r²SCAN+rVV10 potentials and edges of a bulk crystal in our DFT code (16 atoms): 9 s on 16 vCPUs (AMD EPYC).", "HSE06 band edges of a bulk crystal in our DFT code (16 atoms): 11 s on 16 vCPUs (AMD EPYC).", "r²SCAN+rVV10 relaxation of a slab in our DFT code, 4 runs (120 to 248 atoms): 218 to 3,673 s each on 16 vCPUs (AMD EPYC, Intel Xeon).", "r²SCAN+rVV10 single point of a slab in our DFT code (248 atoms): 417 s on 60 vCPUs (Intel Xeon).", "r²SCAN+rVV10 single point of a slab in our DFT code, 2 runs (120 to 128 atoms): 86 to 207 s each on 16 vCPUs (AMD EPYC)."]}